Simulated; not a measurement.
{"formula": "GdRuO4", "space_group": "P-1", "property": "phonon spectrum", "method": {"name": "harmonic phonons by finite displacements in r²SCAN", "program": "The DFT code for the forces and phonopy 4.13 for the interpolation, with our own scripts for the force constants and sums", "known_error": "In our tests of r²SCAN on magnetic insulators, mostly with a U, the highest optical frequency at Γ, without any longitudinal shift, was typically 1% from the measured one and at worst 35% (17 crystals), and the entropy, which lacks the spins' part, up to 22% too low (4)."}, "notes": ["The force constants are from frozen waves at 8 distinct wavevectors, on a superlattice that is at least 10 Å across.", "Its magnetic state has less symmetry than its space group, as has any distortion that comes with it, which can split modes, and where it makes two kinds of one named point, the softer is listed.", "The LO–TO splitting is from Born charges and ε∞ found by perturbation theory with PBEsol+U, on the crystal as relaxed in PBEsol+U, with a U of 3.5 eV on Ru, so the longitudinal modes and the highest frequency are less sure than the rest.", "The optical frequencies at Γ are without the shift of the longitudinal modes.", "The sums over the modes are given whether or not the crystal survives to each temperature, and leave out anharmonicity, thermal expansion and the spins' part.", "The forces are those of its calculated ferrimagnetic order at 0 K.", "An instability between the calculated wavevectors could be missed, as could a weak one to a uniform strain.", "The Debye temperature is that of a Debye spectrum with the same mean frequency, and can lie far from the usual one, which rests on the sound waves.", "The dispersion's lines are in the reciprocal axes of the conventional cell, and run from Γ up to the wave that doubles the primitive cell. A point with * is interpolated, which is least sure for the lowest branches, and can make a real mode imaginary. At ζ = 0 the longitudinal modes have their shift for that direction.", "Wavevectors q are in the reciprocal axes of the conventional cell.", "The remaining notes are on the crystal's structure and ground state.", "r²SCAN can choose the wrong magnetic order, or give one to a crystal that really has none."], "caution": "The crystal's structure or ground state is in some doubt; see the notes after the results.", "structure": {"cell": {"a": 5.374, "b": 7.442, "c": 7.483, "alpha": 79.84, "beta": 87.45, "gamma": 89.53}, "sites": [["Gd", "2i", 0.2023, 0.4014, 0.3244], ["Gd", "2i", 0.2665, 0.8954, 0.3617], ["Ru", "2i", 0.2398, 0.2979, 0.834], ["Ru", "2i", 0.2814, 0.8019, 0.836], ["O", "2i", 0.0232, 0.8759, 0.67], ["O", "2i", 0.0425, 0.3269, 0.6136], ["O", "2i", 0.0871, 0.799, 0.0557], ["O", "2i", 0.1577, 0.5535, 0.8343], ["O", "2i", 0.3694, 0.0532, 0.8273], ["O", "2i", 0.3998, 0.2929, 0.0608], ["O", "2i", 0.4733, 0.629, 0.3095], ["O", "2i", 0.4988, 0.1771, 0.3889]], "relaxed_in": "r²SCAN", "starting_structure": "a guess, made by putting other elements into another crystal's structure, and relaxing or resizing it with learned potentials"}, "values": {"has_imaginary_modes": false, "highest_frequency_cm-1": 764, "optical_frequencies_at_gamma_cm-1": [71, 85, 94, 99, 109, 111, 121, 128, 130, 137, 141, 151, 162, 166, 170, 172, 179, 189, 211, 229, 230, 238, 245, 248, 259, 272, 273, 276, 294, 302, 311, 320, 321, 324, 325, 329, 345, 354, 361, 372, 385, 388, 403, 405, 414, 420, 424, 425, 443, 454, 455, 475, 488, 495, 523, 543, 556, 559, 565, 586, 606, 611, 617, 635, 659, 709, 711, 754, 756], "highest_longitudinal_frequency_at_gamma_cm-1": 762, "frequencies_at_zone_boundary_cm-1": {"q = (0, 0, 1/2)": [43, 50, 67, 70, 96, 98, 104, 107, 116, 122, 125, 131, 139, 142, 144, 147, 163, 172, 178, 187, 204, 217, 225, 236, 241, 244, 250, 266, 273, 277, 278, 279, 296, 309, 314, 315, 324, 330, 343, 348, 355, 361, 371, 378, 396, 406, 411, 415, 432, 432, 443, 449, 452, 454, 478, 499, 528, 539, 545, 546, 574, 577, 596, 598, 624, 628, 644, 704, 705, 714, 755, 756], "q = (0, 1/2, 0)": [51, 58, 78, 79, 86, 95, 103, 107, 112, 115, 128, 134, 143, 150, 161, 163, 168, 176, 188, 192, 199, 210, 213, 225, 243, 247, 254, 259, 274, 276, 285, 293, 299, 304, 314, 321, 329, 330, 341, 348, 355, 373, 381, 385, 396, 402, 410, 417, 425, 425, 441, 446, 451, 453, 488, 494, 510, 527, 542, 551, 586, 597, 605, 615, 621, 648, 652, 669, 722, 729, 746, 750], "q = (0, 1/2, 1/2)": [61, 73, 86, 92, 94, 94, 97, 101, 114, 118, 130, 132, 142, 145, 156, 169, 178, 185, 190, 191, 204, 211, 216, 216, 241, 241, 258, 259, 277, 280, 286, 291, 306, 307, 312, 318, 322, 331, 335, 351, 355, 363, 385, 385, 396, 401, 407, 411, 425, 428, 448, 449, 460, 463, 484, 490, 523, 530, 548, 552, 590, 602, 610, 613, 619, 641, 658, 672, 723, 725, 746, 749], "q = (1/2, 1/2, 1/2)": [72, 78, 85, 85, 89, 100, 106, 111, 121, 130, 130, 134, 155, 157, 160, 162, 182, 192, 195, 200, 205, 211, 218, 221, 233, 246, 252, 270, 275, 285, 290, 296, 299, 312, 314, 324, 333, 339, 342, 351, 352, 369, 382, 384, 389, 410, 410, 416, 417, 430, 440, 447, 454, 461, 474, 484, 517, 523, 547, 548, 578, 589, 593, 600, 638, 652, 654, 663, 720, 724, 750, 751], "q = (1/2, 0, 0)": [73, 79, 82, 88, 93, 98, 107, 108, 112, 113, 115, 118, 133, 135, 160, 161, 168, 171, 179, 189, 201, 210, 222, 228, 236, 241, 254, 259, 268, 280, 282, 291, 302, 312, 318, 320, 321, 337, 348, 354, 359, 373, 375, 390, 403, 408, 414, 418, 423, 428, 444, 445, 464, 475, 500, 506, 508, 518, 522, 543, 544, 546, 599, 613, 622, 625, 661, 682, 704, 712, 756, 760], "q = (1/2, 1/2, 0)": [73, 77, 82, 84, 88, 99, 108, 109, 116, 117, 119, 123, 150, 155, 159, 166, 186, 188, 193, 204, 207, 208, 220, 221, 227, 233, 257, 267, 270, 279, 294, 298, 303, 306, 320, 324, 330, 337, 340, 348, 350, 375, 382, 395, 397, 402, 410, 424, 428, 434, 436, 445, 472, 477, 499, 503, 508, 512, 526, 538, 571, 595, 596, 615, 629, 633, 657, 663, 722, 722, 750, 751], "q = (1/2, 0, 1/2)": [75, 78, 86, 90, 96, 98, 105, 107, 110, 117, 118, 122, 137, 138, 164, 165, 174, 175, 181, 186, 205, 217, 230, 230, 236, 240, 254, 257, 271, 280, 283, 286, 303, 311, 313, 318, 326, 328, 351, 354, 369, 372, 373, 384, 401, 408, 411, 415, 417, 430, 432, 434, 459, 468, 472, 483, 517, 522, 541, 544, 559, 569, 598, 599, 611, 625, 675, 681, 703, 711, 757, 762]}, "dispersion_cm-1": {"(ζ, 0, 0)": {"ζ = 0": [0, 0, 0, 71, 85, 94, 99, 109, 111, 121, 128, 130, 137, 141, 161, 162, 166, 171, 172, 181, 189, 212, 229, 230, 239, 245, 249, 264, 272, 275, 291, 294, 304, 311, 320, 321, 325, 328, 331, 345, 361, 365, 372, 388, 400, 404, 406, 420, 423, 425, 443, 453, 455, 474, 488, 491, 505, 523, 543, 556, 559, 565, 606, 611, 614, 635, 646, 683, 709, 711, 756, 761], "ζ = 1/4*": [42, 54, 77, 83, 91, 96, 98, 101, 115, 118, 122, 130, 137, 140, 147, 159, 163, 169, 178, 187, 193, 213, 224, 227, 237, 247, 253, 261, 268, 277, 288, 295, 305, 310, 314, 323, 326, 332, 343, 349, 356, 365, 383, 389, 401, 405, 412, 417, 422, 432, 437, 447, 462, 475, 488, 496, 510, 523, 532, 548, 554, 556, 602, 615, 616, 625, 656, 683, 706, 713, 756, 761], "ζ = 1/2": [73, 79, 82, 88, 93, 98, 107, 108, 112, 113, 115, 118, 133, 135, 160, 161, 168, 171, 179, 189, 201, 210, 222, 228, 236, 241, 254, 259, 268, 280, 282, 291, 302, 312, 318, 320, 321, 337, 348, 354, 359, 373, 375, 390, 403, 408, 414, 418, 423, 428, 444, 445, 464, 475, 500, 506, 508, 518, 522, 543, 544, 546, 599, 613, 622, 625, 661, 682, 704, 712, 756, 760]}, "(0, ζ, 0)": {"ζ = 0": [0, 0, 0, 71, 85, 94, 99, 109, 111, 121, 128, 130, 138, 141, 151, 162, 166, 170, 172, 179, 189, 218, 229, 230, 241, 245, 249, 267, 272, 275, 290, 294, 310, 319, 320, 323, 325, 326, 336, 345, 361, 372, 372, 388, 403, 405, 408, 420, 420, 424, 427, 443, 455, 455, 487, 488, 514, 523, 543, 558, 560, 585, 606, 611, 617, 635, 654, 684, 711, 714, 754, 756], "ζ = 1/4*": [31, 42, 67, 71, 86, 97, 99, 108, 111, 114, 123, 135, 146, 152, 156, 162, 165, 171, 176, 182, 189, 219, 225, 229, 236, 249, 251, 263, 273, 274, 292, 295, 309, 310, 313, 320, 321, 332, 338, 348, 362, 374, 379, 383, 396, 403, 410, 419, 421, 424, 437, 442, 452, 456, 487, 492, 512, 530, 537, 554, 568, 591, 605, 614, 623, 639, 652, 679, 715, 720, 751, 755], "ζ = 1/2": [51, 58, 78, 79, 86, 95, 103, 107, 112, 115, 128, 134, 143, 150, 161, 163, 168, 176, 188, 192, 199, 210, 213, 225, 243, 247, 254, 259, 274, 276, 285, 293, 299, 304, 314, 321, 329, 330, 341, 348, 355, 373, 381, 385, 396, 402, 410, 417, 425, 425, 441, 446, 451, 453, 488, 494, 510, 527, 542, 551, 586, 597, 605, 615, 621, 648, 652, 669, 722, 729, 746, 750]}, "(0, 0, ζ)": {"ζ = 0": [0, 0, 0, 71, 86, 94, 99, 109, 117, 121, 130, 130, 141, 150, 160, 162, 166, 171, 172, 179, 189, 214, 229, 230, 239, 245, 248, 259, 272, 273, 275, 294, 302, 312, 320, 321, 324, 325, 331, 345, 354, 361, 372, 387, 388, 403, 409, 420, 424, 425, 443, 453, 455, 455, 487, 493, 523, 543, 551, 559, 560, 586, 596, 606, 611, 623, 635, 694, 709, 711, 755, 756], "ζ = 1/4*": [26, 31, 60, 73, 82, 89, 102, 111, 120, 121, 127, 131, 138, 143, 153, 158, 163, 171, 176, 186, 195, 216, 227, 233, 240, 245, 248, 265, 270, 272, 277, 288, 303, 309, 316, 320, 323, 327, 337, 348, 355, 361, 371, 383, 390, 406, 410, 418, 426, 431, 443, 447, 453, 456, 486, 496, 526, 538, 548, 552, 569, 583, 592, 604, 619, 625, 640, 698, 709, 713, 754, 757], "ζ = 1/2": [43, 50, 67, 70, 96, 98, 104, 107, 116, 122, 125, 131, 139, 142, 144, 147, 163, 172, 178, 187, 204, 217, 225, 236, 241, 244, 250, 266, 273, 277, 278, 279, 296, 309, 314, 315, 324, 330, 343, 348, 355, 361, 371, 378, 396, 406, 411, 415, 432, 432, 443, 449, 452, 454, 478, 499, 528, 539, 545, 546, 574, 577, 596, 598, 624, 628, 644, 704, 705, 714, 755, 756]}}, "density_of_states": {"bin_width_cm-1": 40, "percent_of_modes": [0, 4, 10, 8, 8, 6, 7, 8, 8, 6, 8, 5, 4, 5, 3, 5, 2, 3, 3, 0]}, "mean_frequency_cm-1": 345, "mean_frequency_by_element_cm-1": {"Gd": 128, "Ru": 252, "O": 423}, "debye_temperature_of_the_mean_frequency_K": 663, "widest_gap_cm-1": 15, "branch_groups": [{"branches": 70, "range_cm-1": [0, 730], "kinetic_energy_percent": {"O": 66, "Gd": 17, "Ru": 17}}, {"branches": 2, "range_cm-1": [745, 764], "kinetic_energy_percent": {"O": 97}}], "zero_point_energy_meV_per_atom": 64.2, "vibrational_free_energy_meV_per_atom": {"50 K": 64, "100 K": 62, "200 K": 53, "298 K": 36, "600 K": -52, "1000 K": -226}, "vibrational_entropy_J_per_K_mol_atoms": {"50 K": 1.4, "100 K": 5.0, "200 K": 13.1, "298 K": 20.1, "600 K": 35.2, "1000 K": 47.4}, "isochoric_heat_capacity_J_per_K_mol_atoms": {"50 K": 3.0, "100 K": 8.0, "200 K": 15.5, "298 K": 19.4, "600 K": 23.2, "1000 K": 24.3}, "isochoric_specific_heat_at_298_K_J_per_g_K": 0.36, "mean_on_site_force_constant_N_per_m": {"Gd": 198, "Ru": 484, "O": 196}, "rms_displacement_along_one_axis_at_298_K_Å": {"Gd": 0.07, "Ru": 0.056, "O": 0.081}, "rms_displacement_along_one_axis_at_0_K_Å": {"Gd": 0.032, "Ru": 0.03, "O": 0.056}, "rms_displacement_by_axis_at_298_K_Å": {"Gd": {"a": 0.065, "b": 0.064, "c": 0.079}, "Ru": {"a": 0.055, "b": 0.055, "c": 0.058}, "O": {"a": 0.079, "b": 0.078, "c": 0.086}}}, "ground_state": {"method": "r²SCAN", "program": "dft", "energy_above_hull_meV_per_atom": 0, "magnetic_order": "ferrimagnetic"}, "notes_on_the_results": {"notes": ["The zone's boundary is listed only where a wave doubles the cell. The softest mode there has 49% of its kinetic energy on Gd, 34% on Ru and 18% on O, and moves the atoms mostly along a.", "The remaining notes are on the crystal's structure and ground state.", "The crystal's relaxation began in space group P2_1/c with 24 atoms in the primitive cell, and didn't keep that symmetry.", "Without a U, the gap in r²SCAN of a compound with moments on an open d shell can be several times too narrow.", "The ground state leaves out spin–orbit coupling, which is strong on Ru, and can change or remove the moments, and with them the order and any gap."]}, "run_times": {"this_property": ["r²SCAN single point, 649 runs (spin-polarised): from 77 s (24 atoms, 192 k-points) to 6.1 min (48 atoms, 96 k-points) on 16 vCPUs, summing to 37 h.", "PBEsol+U single point, 3 runs (24 atoms, spin-polarised): from 21 s (36 k-points) to 84 s (192 k-points) on 16 vCPUs (AMD EPYC), summing to 2.9 min.", "PBEsol+U relaxation (24 atoms, 64 k-points, spin-polarised, 6 steps): 52 s on 16 vCPUs (AMD EPYC).", "PBEsol+U single point with band energies, 3 runs (24 atoms, 140 k-points, spin-polarised): from 58 s (bands at 15 k-points) to 2.3 min (bands at 245 k-points) on 16 vCPUs (AMD EPYC), summing to 4.3 min.", "PBEsol+U DFPT permittivity and Born charges with their ground state (24 atoms, 90 k-points, 480-point k-mesh for the field's response in a reduced basis, spin-polarised): 12 min on 32 vCPUs (Intel Xeon).", "phonopy, phonon spectrum and thermal properties from given force constants (24 atoms): 43 s on 4 vCPUs (Intel Xeon).", "phonopy, phonon density of states from given force constants (24 atoms): 14 s on 4 vCPUs (Intel Xeon).", "phonopy, phonon dispersion from given force constants (24 atoms): 3 s on 4 vCPUs (Intel Xeon).", "Together these used 602 vCPU-hours."]}}